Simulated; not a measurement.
{"series": "Wet etching by HF₂⁻, with 3 further water molecules: MH–M′ in a ten-atom cage, as on a (111) face", "what_changes": "the elements", "about": "These values are gathered from the members' own records, and the series may have further members that aren't given here. A pair of members is compared in the methods that have both. The methods disagree on it if two put it in opposite orders, each by more than any stated margin, and it's otherwise too close to tell if one is within that margin. Signs are counted likewise. A percentage is null where the mean size is within the margin. Agreement between methods doesn't show that they're right.", "quantities": [{"quantity": "the free-energy barrier at 25 °C, in kJ/mol, as the largest rise from the separate reactants, their complex or an intermediate", "methods_and_checks": ["Each cluster is a free molecule, whose name gives the bond that breaks after a dash, or as atoms 1 and 2 of its SMILES, and one step's rate isn't a film's etch rate. The functionals' values are def2-TZVPD single points by PySCF 2.15.1, in SMD water unless another continuum is named, on B3LYP-D4's structures, which a learned potential proposed, and with B3LYP-D4's vibrations. Any CCSD(T) is Psi4 1.11's DLPNO, with MP2's correction to the basis limit and ωB97M-V's solvation. The separate reactants are the cluster alone, and the etchant with its waters, each at 1 mol/L but for water, which is pure. Every method's barrier is along the path whose top is the lowest found by ωB97M-V, though it may start from a minimum beside that path, and every method's highest free energy is on that same path, which needn't be the lowest by the other methods. These calculations missed their check against measurements. ωB97M-V's barriers are 13 kJ/mol (17%) off on average for molecules in water, and order 49 of 53 clearly different pairs rightly, but its differences are about as far off as the measured ones are large. Against films' etch rates it's 27 kJ/mol (30%) off for Si, Ge and their compounds, and 44 (54%) too low for metals' oxides. It orders only 24 of 35 clear pairs of films rightly, and wrongly makes nitride faster than silica in dilute HF, and Ge slower than Si in H₂O₂."], "members": [{"member": "SiH–Si at a corner of a ten-atom cage cut from silicon and capped with H, as on a (111) face", "note": "Associative. Its record lists a doubt.", "ωB97M-V": 122.6, "PBE0-D3(BJ)": 134.8, "r²SCAN-D4": 125.6, "LC-ωPBE-D3(BJ)": 148.0, "ωB97M-V in C-PCM": 122.8}, {"member": "SiH–Ge at a corner of a ten-atom cage cut from silicon and capped with H, as on a (111) face, with Si elsewhere", "note": "Associative. Its record lists a doubt.", "ωB97M-V": 97.1, "PBE0-D3(BJ)": 106.7, "r²SCAN-D4": 100.8, "LC-ωPBE-D3(BJ)": 128.3, "ωB97M-V in C-PCM": 94.9}, {"member": "GeH–Si at a corner of a ten-atom cage cut from silicon and capped with H, as on a (111) face, with Si elsewhere", "note": "Direct.", "ωB97M-V": 178.5, "PBE0-D3(BJ)": 184.6, "r²SCAN-D4": 175.2, "LC-ωPBE-D3(BJ)": 198.7, "ωB97M-V in C-PCM": 181.2}, {"member": "GeH–Ge at a corner of a ten-atom cage cut from germanium and capped with H, as on a (111) face", "note": "Direct. Its record lists a doubt.", "ωB97M-V": 158.1, "PBE0-D3(BJ)": 167.4, "r²SCAN-D4": 156.6, "LC-ωPBE-D3(BJ)": 190.6, "ωB97M-V in C-PCM": 155.2}], "agreement": {"margin": 4.0, "all methods": {"on_each_member's_sign": {"agree": 4, "disagree": 0}, "on_each_pair's_order": {"agree": 6, "disagree": 0}}, "PBE0-D3(BJ) against ωB97M-V": {"on_each_member's_sign": {"agree": 4, "disagree": 0}, "on_each_pair's_order": {"agree": 6, "disagree": 0}, "mean_difference": 9.3, "mean_absolute_difference_as_percent_of_the_mean_size": 6.7, "mean_absolute_difference_in_changes_between_members_as_percent_of_their_mean_size": 6.6}, "r²SCAN-D4 against ωB97M-V": {"on_each_member's_sign": {"agree": 4, "disagree": 0}, "on_each_pair's_order": {"agree": 6, "disagree": 0}, "mean_difference": 0.475, "mean_absolute_difference_as_percent_of_the_mean_size": 2.1, "mean_absolute_difference_in_changes_between_members_as_percent_of_their_mean_size": 9.1}, "LC-ωPBE-D3(BJ) against ωB97M-V": {"on_each_member's_sign": {"agree": 4, "disagree": 0}, "on_each_pair's_order": {"agree": 6, "disagree": 0}, "mean_difference": 27.3, "mean_absolute_difference_as_percent_of_the_mean_size": 19.6, "mean_absolute_difference_in_changes_between_members_as_percent_of_their_mean_size": 15.3}, "ωB97M-V in C-PCM against ωB97M-V": {"on_each_member's_sign": {"agree": 4, "disagree": 0}, "on_each_pair's_order": {"agree": 6, "disagree": 0}, "mean_difference": -0.55, "mean_absolute_difference_as_percent_of_the_mean_size": 1.4, "mean_absolute_difference_in_changes_between_members_as_percent_of_their_mean_size": 6.9}}}, {"quantity": "the path's highest free energy above the separate reactants at 25 °C, in kJ/mol", "methods_and_checks": ["Each cluster is a free molecule, whose name gives the bond that breaks after a dash, or as atoms 1 and 2 of its SMILES, and one step's rate isn't a film's etch rate. The functionals' values are def2-TZVPD single points by PySCF 2.15.1, in SMD water unless another continuum is named, on B3LYP-D4's structures, which a learned potential proposed, and with B3LYP-D4's vibrations. Any CCSD(T) is Psi4 1.11's DLPNO, with MP2's correction to the basis limit and ωB97M-V's solvation. The separate reactants are the cluster alone, and the etchant with its waters, each at 1 mol/L but for water, which is pure. Every method's barrier is along the path whose top is the lowest found by ωB97M-V, though it may start from a minimum beside that path, and every method's highest free energy is on that same path, which needn't be the lowest by the other methods. These calculations missed their check against measurements. ωB97M-V's barriers are 13 kJ/mol (17%) off on average for molecules in water, and order 49 of 53 clearly different pairs rightly, but its differences are about as far off as the measured ones are large. Against films' etch rates it's 27 kJ/mol (30%) off for Si, Ge and their compounds, and 44 (54%) too low for metals' oxides. It orders only 24 of 35 clear pairs of films rightly, and wrongly makes nitride faster than silica in dilute HF, and Ge slower than Si in H₂O₂."], "members": [{"member": "SiH–Si at a corner of a ten-atom cage cut from silicon and capped with H, as on a (111) face", "ωB97M-V": 122.6, "PBE0-D3(BJ)": 134.8, "r²SCAN-D4": 125.6, "LC-ωPBE-D3(BJ)": 148.0, "ωB97M-V in C-PCM": 122.8}, {"member": "SiH–Ge at a corner of a ten-atom cage cut from silicon and capped with H, as on a (111) face, with Si elsewhere", "ωB97M-V": 97.1, "PBE0-D3(BJ)": 106.7, "r²SCAN-D4": 100.8, "LC-ωPBE-D3(BJ)": 128.3, "ωB97M-V in C-PCM": 94.9}, {"member": "GeH–Si at a corner of a ten-atom cage cut from silicon and capped with H, as on a (111) face, with Si elsewhere", "ωB97M-V": 178.5, "PBE0-D3(BJ)": 184.6, "r²SCAN-D4": 175.2, "LC-ωPBE-D3(BJ)": 198.7, "ωB97M-V in C-PCM": 181.2}, {"member": "GeH–Ge at a corner of a ten-atom cage cut from germanium and capped with H, as on a (111) face", "ωB97M-V": 158.1, "PBE0-D3(BJ)": 167.4, "r²SCAN-D4": 156.6, "LC-ωPBE-D3(BJ)": 190.6, "ωB97M-V in C-PCM": 155.2}], "agreement": {"margin": 4.0, "all methods": {"on_each_member's_sign": {"agree": 4, "disagree": 0}, "on_each_pair's_order": {"agree": 6, "disagree": 0}}, "PBE0-D3(BJ) against ωB97M-V": {"on_each_member's_sign": {"agree": 4, "disagree": 0}, "on_each_pair's_order": {"agree": 6, "disagree": 0}, "mean_difference": 9.3, "mean_absolute_difference_as_percent_of_the_mean_size": 6.7, "mean_absolute_difference_in_changes_between_members_as_percent_of_their_mean_size": 6.6}, "r²SCAN-D4 against ωB97M-V": {"on_each_member's_sign": {"agree": 4, "disagree": 0}, "on_each_pair's_order": {"agree": 6, "disagree": 0}, "mean_difference": 0.475, "mean_absolute_difference_as_percent_of_the_mean_size": 2.1, "mean_absolute_difference_in_changes_between_members_as_percent_of_their_mean_size": 9.1}, "LC-ωPBE-D3(BJ) against ωB97M-V": {"on_each_member's_sign": {"agree": 4, "disagree": 0}, "on_each_pair's_order": {"agree": 6, "disagree": 0}, "mean_difference": 27.3, "mean_absolute_difference_as_percent_of_the_mean_size": 19.6, "mean_absolute_difference_in_changes_between_members_as_percent_of_their_mean_size": 15.3}, "ωB97M-V in C-PCM against ωB97M-V": {"on_each_member's_sign": {"agree": 4, "disagree": 0}, "on_each_pair's_order": {"agree": 6, "disagree": 0}, "mean_difference": -0.55, "mean_absolute_difference_as_percent_of_the_mean_size": 1.4, "mean_absolute_difference_in_changes_between_members_as_percent_of_their_mean_size": 6.9}}}]}